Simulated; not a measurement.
{"subject": "Diffusion of Ge along the (11-21)[1-100] symmetric tilt boundary of Ru (hcp)", "series": ["Solutes and the host's own atoms diffusing along the (11-21)[1-100] symmetric tilt boundary of Ru (hcp), in which the moving element changes", "Diffusion of Ge along grain boundaries of Ru (hcp), in which the boundary changes", "Diffusion of Ge along the (11-21)[1-100] symmetric tilt boundary of metals, in which the host changes"], "method": "Plane-wave PAW r²SCAN, at a cutoff of 450 eV, with no spin–orbit coupling, zero-point energy, tunnelling or entropy. The periodic cell has 160 sites and one defect, 9.4 Å from its images. Its size is fixed, as are the atoms at its second boundary, 12.9 Å away. The perfect crystal's cell has 96 sites, and meshes that are about as dense. A learned potential proposed the defect's forms and the hops between them, some of several atoms at once, within about 4.5 Å of the boundary. An optimiser of ours then relaxed on r²SCAN's forces the forms that might be lowest, and the forms and saddles of the lowest routes, aiming at 0.03 eV/Å, on 5 k-points and with a Gaussian smearing of 0.25 eV. Those runs had no spin. It passed by those of the host's hops that the potential, corrected by the case's DFT results, put about 0.3 eV or more under their route's top. Hops in which atoms pass from site to site in a ring round the cell were left out. Each relaxed hop was traced from end to end, in steps that move no atom by more than about 1 Å, so a short one may have no points but its ends and its top. No frequencies were calculated. Each energy is a single point on 29 k-points, with a search for lower electronic states, extrapolated from a smearing of 0.15 eV. There the program solves a few k-points and interpolates to the rest, and the search's trials take a coarser mesh. The other methods are such single points on r²SCAN's deciding structures, on 29 k-points, scaled to their own volume of Ru: PBEsol (360 eV, lengths × 0.9954) and RPBE (360 eV, lengths × 1.0116). Lengths, charges and moments are r²SCAN's. A route is a chain of hops that carries Ge on without end, at least partly along the named direction, and its migration barrier is its highest point over that defect's lowest form. A guest and its vacancy or extra atom travel together, within about half the cell's width, so routes on which they part are left out. Each activation energy counts from the lowest state in its own cell, so where the boundary binds the mover it can have a higher one than the crystal and still carry more. An activation energy adds the cost of forming that defect from the lowest state of Ge in the same cell, with the host's atoms taken from or given to the perfect crystal.", "known_errors": "In random cases without a gap, a second search, twice as hard and on another potential, changed the easiest direction's value by 0.03 eV on average (2% of the mean value), and by over 0.1 eV in 4 of 32, and the other direction's by 0.02 eV on average (1% of the mean value), and by over 0.1 eV in 3 of 32. In tests, mostly of metals' grain boundaries, a new search in a cell of about twice the area changed the easiest direction's value by 0.15 eV on average (8% of the mean value), and by over 0.1 eV in 7 of 12, and the other direction's by 0.13 eV on average (6% of the mean value), and by over 0.1 eV in 3 of 11. One ordered boundary or interface at 0 K isn't a real one, which is more disordered and has many routes.", "lab_check": "This sort missed its lab check, of activation energies in metals. Differences between guests in one metal were off by 0.41 eV, or 148% of their measured size. Differences between metals' self-diffusion were off by 0.50 eV, or 54% of their measured size. Most guests' measurements are of the triple product, which includes segregation, and were compared with the route's top over the guest in the perfect crystal. The median of three of our higher-energy boundaries stood for a polycrystal. Each was taken in its easiest direction, though a real polycrystal needs the harder ones too.", "clean_boundary": {"method": "r²SCAN", "crystal": "hcp", "disorientation_deg": 35.21, "energy_J_m2": 0.995, "excess_volume_A": 0.05, "work_of_separation_J_m2": 6.13, "roomiest_hole_radius_A": 1.89, "roomiest_hole_radius_in_the_bulk_A": 1.89, "repeat_in_coincidence_cells": 1, "found_by": "A search of 2,897 trials on interatomic potentials, ranked by the learned PET-MAD, varied the grains' slide, the boundary's number of atoms and its repeat, at the crystal's composition. r²SCAN relaxed the lowest candidates, and this is the lowest of those that ended soundly, or the simplest that ties with it."}, "in_the_perfect_crystal": [{"defect": "Ge on a site", "searched": {"PET-MAD": {"starts": 5, "forms": 1}, "r²SCAN": {"forms": 1}}, "forms": [{"form": "A", "Ge": {"neighbours_A": {"Ru": [2.66, 2.66, 2.66, 2.66, 2.66, 2.67, 2.73, 2.73, 2.73, 2.73, 2.73, 2.73]}, "next_atom_beyond_those_A": 3.78, "Voronoi_volume_A3": 13.9, "from_the_nearest_Ru_site_A": 0.0, "Bader_charge_e": 0.19}, "over_the_lowest_form_eV": {"r²SCAN": 0.0}}], "lowest_form_over_the_lowest_state_of_Ge_here_eV": {"r²SCAN": 0.0, "PBEsol": 0.0, "RPBE": 0.0}}, {"defect": "Ge in place of Ru, with one Ru vacancy", "searched": {"PET-MAD": {"starts": 40, "forms": 9, "paths": 29}, "r²SCAN": {"forms": 2, "paths": 3, "further_tops_looked_at": 1}}, "forms": [{"form": "A", "Ge": {"neighbours_A": {"Ru": [2.61, 2.61, 2.65, 2.65, 2.7, 2.72, 2.72, 2.73, 2.73, 2.78, 2.78]}, "next_atom_beyond_those_A": 3.72, "Voronoi_volume_A3": 15.1, "from_the_nearest_Ru_site_A": 0.09, "Bader_charge_e": 0.16}, "emptiest_Ru_site_before_it_was_emptied": {"neighbours_A": {"Ru": [2.64, 2.64, 2.64, 2.64, 2.64, 2.64, 2.7, 2.7, 2.7, 2.7, 2.7, 2.7]}, "next_atom_beyond_those_A": 3.78, "Voronoi_volume_A3": 13.5}, "nearest_atom_to_that_site_now_A": 2.55, "Ge_to_that_A": 2.55, "over_the_lowest_form_eV": {"r²SCAN": 0.0}}, {"form": "B", "Ge": {"neighbours_A": {"Ru": [2.64, 2.64, 2.66, 2.66, 2.66, 2.69, 2.69, 2.73, 2.74, 2.77, 2.81]}, "next_atom_beyond_those_A": 3.73, "Voronoi_volume_A3": 15.0, "from_the_nearest_Ru_site_A": 0.07, "Bader_charge_e": 0.14}, "emptiest_Ru_site_before_it_was_emptied": {"neighbours_A": {"Ru": [2.64, 2.64, 2.64, 2.64, 2.64, 2.64, 2.7, 2.7, 2.7, 2.7, 2.7, 2.7]}, "next_atom_beyond_those_A": 3.78, "Voronoi_volume_A3": 13.5}, "nearest_atom_to_that_site_now_A": 2.61, "Ge_to_that_A": 2.64, "over_the_lowest_form_eV": {"r²SCAN": 0.09}}], "lowest_form_over_the_lowest_state_of_Ge_here_eV": {"r²SCAN": 2.39, "PBEsol": 2.6, "RPBE": 2.25}, "main_hops": [{"hop": 1, "between_forms": ["A", "A"], "atoms_that_move_A": [["Ge", 2.46]], "Ge_at_the_top": {"neighbours_A": {"Ru": [2.41, 2.41, 2.41, 2.41]}, "next_atom_beyond_those_A": 3.0, "Voronoi_volume_A3": 17.2, "Bader_charge_e": 0.35}, "top_over_its_two_ends_eV": {"r²SCAN": [0.6, 0.6]}, "top_over_the_lowest_form_eV": {"r²SCAN": 0.6}}, {"hop": 2, "between_forms": ["A", "A"], "atoms_that_move_A": [["Ru", 2.68]], "Ru_at_the_top": {"neighbours_A": {"Ge": [2.4], "Ru": [2.42, 2.51, 2.53, 2.78, 2.79, 2.89, 2.89]}, "next_atom_beyond_those_A": 3.45, "Voronoi_volume_A3": 16.9, "Bader_charge_e": -0.01}, "top_over_its_two_ends_eV": {"r²SCAN": [2.06, 2.06]}, "top_over_the_lowest_form_eV": {"r²SCAN": 2.06}}], "lowest_route_in_any_direction": {"hops_in_a_repeat": 5, "repeat_A": 2.7, "highest_hop": 2, "migration_barrier_eV": {"r²SCAN": 2.06, "PBEsol": 2.14, "RPBE": 1.91}}}, {"defect": "Ge as an interstitial, or on a site beside an interstitial Ru atom", "not_calculated": "The learned potential put this defect's forms, and any routes that it found, over 1 eV above another's."}], "at_the_boundary": [{"defect": "Ge on a site", "searched": {"PET-MAD": {"starts": 23, "forms": 7}, "r²SCAN": {"forms": 3}}, "forms": [{"form": "A", "Ge": {"height_A": 0.71, "neighbours_A": {"Ru": [2.5, 2.53, 2.56, 2.6, 2.68, 2.7, 2.7, 2.7, 2.72, 2.85, 2.99, 3.11]}, "next_atom_beyond_those_A": 3.41, "Voronoi_volume_A3": 13.9, "from_the_nearest_Ru_site_A": 0.07, "Bader_charge_e": 0.21}, "over_the_lowest_form_eV": {"r²SCAN": 0.0}}, {"form": "B", "Ge": {"height_A": 1.38, "neighbours_A": {"Ru": [2.51, 2.53, 2.54, 2.63, 2.67, 2.69, 2.69, 2.71, 2.75, 2.77, 3.01]}, "next_atom_beyond_those_A": 3.21, "Voronoi_volume_A3": 13.9, "from_the_nearest_Ru_site_A": 0.06, "Bader_charge_e": 0.22}, "over_the_lowest_form_eV": {"r²SCAN": 0.05}}], "lowest_form_over_the_lowest_state_of_Ge_here_eV": {"r²SCAN": 0.0, "PBEsol": 0.0, "RPBE": 0.0}}, {"defect": "Ge in place of Ru, with one Ru vacancy", "searched": {"PET-MAD": {"starts": 267, "forms": 240, "paths": 730}, "r²SCAN": {"forms": 14, "paths": 10, "further_tops_looked_at": 10}}, "forms": [{"form": "A", "Ge": {"height_A": 0.73, "neighbours_A": {"Ru": [2.5, 2.53, 2.6, 2.63, 2.64, 2.66, 2.7, 2.73, 2.75, 3.01, 3.14]}, "next_atom_beyond_those_A": 3.38, "Voronoi_volume_A3": 14.8, "from_the_nearest_Ru_site_A": 0.05, "Bader_charge_e": 0.19}, "emptiest_Ru_site_before_it_was_emptied": {"height_A": 1.34, "neighbours_A": {"Ru": [2.57, 2.58, 2.58, 2.63, 2.67, 2.67, 2.68, 2.69, 2.69, 2.7, 2.85, 3.11]}, "next_atom_beyond_those_A": 3.41, "Voronoi_volume_A3": 13.7}, "nearest_atom_to_that_site_now_A": 2.34, "Ge_to_that_A": 2.64, "over_the_lowest_form_eV": {"r²SCAN": 0.0}}, {"form": "B", "Ge": {"height_A": 0.66, "neighbours_A": {"Ru": [2.5, 2.58, 2.6, 2.61, 2.69, 2.72, 2.74, 2.81, 2.84, 3.05, 3.1]}, "next_atom_beyond_those_A": 3.57, "Voronoi_volume_A3": 15.9, "from_the_nearest_Ru_site_A": 0.41, "Bader_charge_e": 0.18}, "emptiest_Ru_site_before_it_was_emptied": {"height_A": 1.34, "neighbours_A": {"Ru": [2.57, 2.58, 2.58, 2.63, 2.67, 2.67, 2.68, 2.69, 2.69, 2.7, 2.85, 3.11]}, "next_atom_beyond_those_A": 3.41, "Voronoi_volume_A3": 13.7}, "nearest_atom_to_that_site_now_A": 2.21, "Ge_to_that_A": 2.21, "over_the_lowest_form_eV": {"r²SCAN": 0.05}}, {"form": "C", "Ge": {"height_A": 0.04, "neighbours_A": {"Ru": [2.5, 2.51, 2.56, 2.57, 2.62, 2.65, 2.68, 2.77, 2.79, 2.83, 3.06]}, "next_atom_beyond_those_A": 3.62, "Voronoi_volume_A3": 14.2, "from_the_nearest_Ru_site_A": 0.06, "Bader_charge_e": 0.17}, "emptiest_Ru_site_before_it_was_emptied": {"height_A": 1.34, "neighbours_A": {"Ru": [2.57, 2.58, 2.58, 2.63, 2.67, 2.67, 2.68, 2.69, 2.69, 2.7, 2.85, 3.11]}, "next_atom_beyond_those_A": 3.41, "Voronoi_volume_A3": 13.7}, "nearest_atom_to_that_site_now_A": 2.36, "Ge_to_that_A": 2.79, "over_the_lowest_form_eV": {"r²SCAN": 0.08}}, {"form": "D", "Ge": {"height_A": 0.06, "neighbours_A": {"Ru": [2.51, 2.55, 2.57, 2.64, 2.65, 2.7, 2.74, 2.74, 2.75, 2.96, 3.03]}, "next_atom_beyond_those_A": 3.53, "Voronoi_volume_A3": 14.9, "from_the_nearest_Ru_site_A": 0.14, "Bader_charge_e": 0.17}, "emptiest_Ru_site_before_it_was_emptied": {"height_A": 0.72, "neighbours_A": {"Ru": [2.52, 2.57, 2.61, 2.64, 2.65, 2.65, 2.66, 2.67, 2.7, 2.72, 2.99, 3.11]}, "next_atom_beyond_those_A": 3.41, "Voronoi_volume_A3": 13.7}, "nearest_atom_to_that_site_now_A": 2.45, "Ge_to_that_A": 2.52, "over_the_lowest_form_eV": {"r²SCAN": 0.11}}, {"form": "E", "Ge": {"height_A": 0.0, "neighbours_A": {"Ru": [2.46, 2.49, 2.56, 2.61, 2.62, 2.64, 2.7, 2.71, 2.78, 2.81, 3.05, 3.06]}, "next_atom_beyond_those_A": 3.62, "Voronoi_volume_A3": 13.6, "from_the_nearest_Ru_site_A": 0.02, "Bader_charge_e": 0.21}, "emptiest_Ru_site_before_it_was_emptied": {"height_A": 0.0, "neighbours_A": {"Ru": [2.58, 2.58, 2.61, 2.61, 2.65, 2.65, 2.71, 2.71, 2.78, 2.78, 2.85, 2.85]}, "next_atom_beyond_those_A": 3.63, "Voronoi_volume_A3": 13.7}, "nearest_atom_to_that_site_now_A": 2.33, "Ge_to_that_A": 4.68, "over_the_lowest_form_eV": {"r²SCAN": 0.22}}, {"form": "F", "Ge": {"height_A": 1.34, "neighbours_A": {"Ru": [2.5, 2.51, 2.53, 2.61, 2.65, 2.66, 2.7, 2.72, 2.8, 2.88]}, "next_atom_beyond_those_A": 3.19, "Voronoi_volume_A3": 14.4, "from_the_nearest_Ru_site_A": 0.1, "Bader_charge_e": 0.2}, "emptiest_Ru_site_before_it_was_emptied": {"height_A": 0.0, "neighbours_A": {"Ru": [2.58, 2.58, 2.61, 2.61, 2.65, 2.65, 2.71, 2.71, 2.78, 2.78, 2.85, 2.85]}, "next_atom_beyond_those_A": 3.63, "Voronoi_volume_A3": 13.7}, "nearest_atom_to_that_site_now_A": 2.4, "Ge_to_that_A": 2.77, "over_the_lowest_form_eV": {"r²SCAN": 0.25}}, {"form": "G", "Ge": {"height_A": 0.66, "neighbours_A": {"Ru": [2.5, 2.51, 2.6, 2.63, 2.64, 2.68, 2.77, 2.82, 2.82, 2.96, 2.97]}, "next_atom_beyond_those_A": 3.43, "Voronoi_volume_A3": 15.0, "from_the_nearest_Ru_site_A": 0.11, "Bader_charge_e": 0.19}, "emptiest_Ru_site_before_it_was_emptied": {"height_A": 0.0, "neighbours_A": {"Ru": [2.58, 2.58, 2.61, 2.61, 2.65, 2.65, 2.71, 2.71, 2.78, 2.78, 2.85, 2.85]}, "next_atom_beyond_those_A": 3.63, "Voronoi_volume_A3": 13.7}, "nearest_atom_to_that_site_now_A": 2.47, "Ge_to_that_A": 2.58, "over_the_lowest_form_eV": {"r²SCAN": 0.27}}, {"form": "H", "Ge": {"height_A": 1.16, "neighbours_A": {"Ru": [2.49, 2.52, 2.56, 2.68, 2.75, 2.76, 2.78, 2.81, 2.84, 2.86, 2.93]}, "next_atom_beyond_those_A": 3.32, "Voronoi_volume_A3": 15.4, "from_the_nearest_Ru_site_A": 0.18, "Bader_charge_e": 0.22}, "emptiest_Ru_site_before_it_was_emptied": {"height_A": 1.34, "neighbours_A": {"Ru": [2.57, 2.58, 2.58, 2.63, 2.67, 2.67, 2.68, 2.69, 2.69, 2.7, 2.85, 3.11]}, "next_atom_beyond_those_A": 3.41, "Voronoi_volume_A3": 13.7}, "nearest_atom_to_that_site_now_A": 2.42, "Ge_to_that_A": 2.52, "over_the_lowest_form_eV": {"r²SCAN": 0.42}}, {"form": "I", "Ge": {"height_A": 0.01, "neighbours_A": {"Ru": [2.51, 2.53, 2.6, 2.6, 2.63, 2.63, 2.73, 2.74, 2.77, 2.79, 2.94, 2.99]}, "next_atom_beyond_those_A": 3.62, "Voronoi_volume_A3": 13.7, "from_the_nearest_Ru_site_A": 0.03, "Bader_charge_e": 0.19}, "emptiest_Ru_site_before_it_was_emptied": {"height_A": 0.72, "neighbours_A": {"Ru": [2.52, 2.57, 2.61, 2.64, 2.65, 2.65, 2.66, 2.67, 2.7, 2.72, 2.99, 3.11]}, "next_atom_beyond_those_A": 3.41, "Voronoi_volume_A3": 13.7}, "nearest_atom_to_that_site_now_A": 2.41, "Ge_to_that_A": 4.03, "over_the_lowest_form_eV": {"r²SCAN": 0.44}}], "lowest_form_over_the_lowest_state_of_Ge_here_eV": {"r²SCAN": 1.59, "PBEsol": 1.78, "RPBE": 1.51}, "main_hops": [{"hop": 1, "between_forms": ["G", "D"], "atoms_that_move_A": [["Ge", 2.45]], "Ge_at_the_top": {"height_A": 0.32, "neighbours_A": {"Ru": [2.33, 2.42, 2.46, 2.47]}, "next_atom_beyond_those_A": 2.73, "Voronoi_volume_A3": 16.8, "Bader_charge_e": 0.32}, "top_over_its_two_ends_eV": {"r²SCAN": [0.44, 0.6]}, "top_over_the_lowest_form_eV": {"r²SCAN": 0.72}}, {"hop": 2, "between_forms": ["F", "C"], "atoms_that_move_A": [["Ge", 2.71]], "Ge_at_the_top": {"height_A": 0.67, "neighbours_A": {"Ru": [2.33, 2.35, 2.41, 2.41, 2.48]}, "next_atom_beyond_those_A": 3.08, "Voronoi_volume_A3": 16.4, "Bader_charge_e": 0.3}, "top_over_its_two_ends_eV": {"r²SCAN": [1.07, 1.24]}, "top_over_the_lowest_form_eV": {"r²SCAN": 1.32}}, {"hop": 3, "between_forms": ["F", "H"], "atoms_that_move_A": [["Ru", 2.45]], "Ru_at_the_top": {"height_A": 0.69, "neighbours_A": {"Ru": [2.51, 2.53, 2.64, 2.77, 2.91, 2.92, 3.01], "Ge": [2.56]}, "next_atom_beyond_those_A": 3.16, "Voronoi_volume_A3": 17.4, "Bader_charge_e": 0.05}, "top_over_its_two_ends_eV": {"r²SCAN": [1.25, 1.07]}, "top_over_the_lowest_form_eV": {"r²SCAN": 1.5}}, {"hop": 4, "between_forms": ["I", "one that isn't listed"], "atoms_that_move_A": [["Ru", 2.31]], "Ru_at_the_top": {"height_A": 0.04, "neighbours_A": {"Ru": [2.49, 2.52, 2.54, 2.72, 2.79, 2.96, 2.97, 3.04], "Ge": [2.88]}, "next_atom_beyond_those_A": 3.25, "Voronoi_volume_A3": 17.2, "Bader_charge_e": 0.08}, "top_over_the_lowest_form_eV": {"r²SCAN": 1.5}}, {"hop": 5, "between_forms": ["G", "one that isn't listed"], "atoms_that_move_A": [["Ru", 2.45]], "Ru_at_the_top": {"height_A": 0.67, "neighbours_A": {"Ru": [2.49, 2.52, 2.53, 2.84, 2.88, 2.93, 3.1, 3.11], "Ge": [2.67]}, "next_atom_beyond_those_A": 3.16, "Voronoi_volume_A3": 17.3, "Bader_charge_e": 0.06}, "top_over_the_lowest_form_eV": {"r²SCAN": 1.51}}, {"hop": 6, "between_forms": ["E", "I"], "atoms_that_move_A": [["Ru", 2.45]], "Ru_at_the_top": {"height_A": 0.27, "neighbours_A": {"Ru": [2.38, 2.47, 2.52, 2.56, 2.8, 3.01, 3.01]}, "next_atom_beyond_those_A": 3.09, "Voronoi_volume_A3": 16.9, "Bader_charge_e": 0.07}, "top_over_its_two_ends_eV": {"r²SCAN": [1.34, 1.12]}, "top_over_the_lowest_form_eV": {"r²SCAN": 1.55}}], "lowest_route_along_[1-100]": {"hops_in_a_repeat": 8, "repeat_A": {"[1-100]": 4.68, "[11-2-6]": 0.0}, "highest_hop": 3, "migration_barrier_eV": {"r²SCAN": 1.5, "PBEsol": 1.5, "RPBE": 1.37}}, "lowest_route_along_[11-2-6]": {"hops_in_a_repeat": 10, "repeat_A": {"[1-100]": 2.34, "[11-2-6]": 4.47}, "highest_hop": 6, "migration_barrier_eV": {"r²SCAN": 1.55, "PBEsol": 1.61, "RPBE": 1.44}}}, {"defect": "Ge as an interstitial, or on a site beside an interstitial Ru atom", "not_calculated": "The learned potential put this defect's forms, and any routes that it found, over 1 eV above another's."}], "result": {"in the perfect crystal": {"carried_in_r²SCAN_by": "Ge in place of Ru, with one Ru vacancy", "activation_energy_eV": {"r²SCAN": 4.45, "PBEsol": 4.74, "RPBE": 4.16}}, "along [1-100]": {"carried_in_r²SCAN_by": "Ge in place of Ru, with one Ru vacancy", "activation_energy_eV": {"r²SCAN": 3.09, "PBEsol": 3.28, "RPBE": 2.88}}, "along [11-2-6]": {"carried_in_r²SCAN_by": "Ge in place of Ru, with one Ru vacancy", "activation_energy_eV": {"r²SCAN": 3.15, "PBEsol": 3.4, "RPBE": 2.95}}, "segregation_energy_eV_negative_if_bound": {"r²SCAN": -0.71, "PBEsol": -0.73, "RPBE": -0.66}, "easiest_top_over_the_lowest_state_in_the_perfect_crystal_eV": {"r²SCAN": 2.38, "PBEsol": 2.55, "RPBE": 2.22}, "easiest_direction_less_the_perfect_crystal_eV": {"r²SCAN": -1.36, "PBEsol": -1.46, "RPBE": -1.28}, "agreement": "The methods agree on the sign. In r²SCAN, PBEsol and RPBE the activation energy is lower along the boundary. They span 0.18 eV, or 12% of the largest.", "with_the_segregation_energy_counted": {"about": "That difference plus the segregation energy is the change in the activation energy of the flux of Ge, while it's dilute and in equilibrium with the perfect crystal. A strongly bound one soon fills its sites, and then gains less.", "easiest_direction_less_the_perfect_crystal_eV": {"r²SCAN": -2.08, "PBEsol": -2.19, "RPBE": -1.94}, "agreement": "The methods agree on the sign. In r²SCAN, PBEsol and RPBE that flux has a lower activation energy along the boundary. They span 0.25 eV, or 11% of the largest."}, "log10_rates": {"about": "The common logarithm of (kT/h) exp(−E/kT), per second, with that activation energy as E. The prefactor is assumed, and entropies and correlation are left out, so it may be off by a few powers of ten.", "at_100_C": {"easiest direction": {"r²SCAN": -28.8, "PBEsol": -31.4, "RPBE": -26.0, "spread": 5.4}, "perfect crystal": {"r²SCAN": -47.2, "PBEsol": -51.1, "RPBE": -43.3, "spread": 7.8}}, "at_400_C": {"easiest direction": {"r²SCAN": -10.0, "PBEsol": -11.4, "RPBE": -8.4, "spread": 3.0}, "perfect crystal": {"r²SCAN": -20.2, "PBEsol": -22.3, "RPBE": -18.0, "spread": 4.3}}}}, "structures": {"of": "Ge in place of Ru, with one Ru vacancy, at the boundary, relaxed in r²SCAN", "cell_A": [[9.3673, 0.0, 0.0], [-4.6836, 8.9433, 0.0], [0.0, 0.0, 25.8807]], "boundary_at_z_A": 12.94, "symbols": "Ru Ru Ru Ru Ru Ru Ru Ru Ru Ru Ru Ru Ru Ru Ru Ru Ru Ru Ru Ru Ru Ru Ru Ru Ru Ru Ru Ru Ru Ru Ru Ru Ru Ru Ru Ru Ru Ru Ru Ru Ru Ru Ru Ru Ru Ru Ru Ru Ru Ru Ru Ru Ru Ru Ru Ru Ru Ru Ru Ru Ru Ru Ru Ru Ru Ru Ru Ru Ru Ru Ru Ru Ru Ru Ru Ru Ru Ru Ru Ru Ru Ru Ru Ru Ru Ru Ru Ru Ru Ru Ru Ru Ru Ru Ru Ru Ru Ru Ru Ru Ru Ru Ru Ru Ru Ru Ru Ru Ru Ru Ru Ru Ru Ru Ru Ru Ru Ru Ru Ru Ru Ru Ru Ru Ru Ru Ru Ru Ru Ru Ru Ru Ru Ru Ru Ru Ru Ru Ru Ru Ru Ru Ru Ru Ru Ru Ru Ru Ru Ru Ru Ru Ru Ru Ru Ru Ru Ru Ge", "lowest_form_A": [[2.34, 2.52, 0.0], [1.03, 0.38, 0.72], [0.16, 2.82, 1.34], [3.35, 0.81, 1.94], [1.33, 0.81, 23.94], [-0.16, 2.82, 24.54], [3.65, 0.38, 25.16], [0.0, 6.99, 0.0], [-1.31, 4.85, 0.72], [-2.18, 7.29, 1.34], [1.01, 5.28, 1.94], [-1.01, 5.28, 23.94], [-2.5, 7.29, 24.54], [1.31, 4.85, 25.16], [7.02, 2.52, 0.0], [5.72, 0.38, 0.72], [4.84, 2.82, 1.34], [8.03, 0.81, 1.94], [6.02, 0.81, 23.94], [4.53, 2.82, 24.54], [8.33, 0.38, 25.16], [4.68, 6.99, 0.0], [3.38, 4.85, 0.72], [2.5, 7.29, 1.34], [5.69, 5.28, 1.94], [3.68, 5.28, 23.94], [2.18, 7.29, 24.54], [5.99, 4.85, 25.16], [2.5, 3.23, 2.61], [0.97, 1.2, 3.25], [0.19, 3.66, 3.89], [3.31, 1.62, 4.54], [2.53, 4.07, 5.19], [0.97, 2.04, 5.84], [2.52, 0.0, 6.47], [3.31, 2.44, 7.11], [0.19, 0.41, 7.75], [0.97, 2.86, 8.4], [2.52, 0.83, 9.08], [-1.39, 3.26, 9.71], [0.17, 1.23, 10.3], [0.98, 3.68, 10.98], [2.49, 1.66, 11.6], [-0.07, 1.94, 12.88], [1.35, 4.08, 13.67], [2.15, 1.62, 14.23], [-1.01, 3.64, 14.87], [-0.17, 1.23, 15.52], [1.37, 3.26, 16.17], [2.15, 0.81, 16.82], [-0.97, 2.85, 17.45], [-0.19, 0.4, 18.11], [1.37, 2.43, 18.76], [2.16, -0.01, 19.4], [-0.97, 2.03, 20.04], [2.16, 4.06, 20.69], [1.38, 1.62, 21.33], [-0.19, 3.65, 21.99], [3.71, 1.2, 22.63], [2.18, 3.22, 23.27], [0.16, 7.7, 2.61], [-1.37, 5.67, 3.25], [-2.15, 8.13, 3.89], [0.96, 6.1, 4.55], [0.18, 8.54, 5.2], [-1.37, 6.51, 5.84], [0.18, 4.48, 6.48], [0.96, 6.91, 7.13], [-2.16, 4.88, 7.77], [-1.38, 7.33, 8.42], [0.18, 5.3, 9.07], [-3.7, 7.75, 9.69], [-2.2, 5.72, 10.34], [-1.38, 8.13, 11.01], [0.16, 6.18, 11.64], [-3.67, 8.58, 12.22], [-2.36, 6.46, 12.95], [-0.99, 8.54, 13.63], [-0.12, 6.12, 14.28], [-3.32, 8.12, 14.88], [-2.5, 5.69, 15.53], [-0.98, 7.73, 16.18], [-0.18, 5.28, 16.82], [-3.31, 7.31, 17.46], [-2.53, 4.87, 18.11], [-0.97, 6.9, 18.76], [-0.18, 4.46, 19.4], [-3.31, 6.5, 20.04], [-0.19, 8.53, 20.68], [-0.97, 6.09, 21.34], [-2.53, 8.12, 21.99], [1.37, 5.67, 22.63], [-0.16, 7.7, 23.27], [7.18, 3.23, 2.61], [5.65, 1.2, 3.26], [4.87, 3.66, 3.89], [7.99, 1.62, 4.55], [7.21, 4.06, 5.2], [5.65, 2.04, 5.84], [7.21, 0.01, 6.51], [8.0, 2.45, 7.13], [4.86, 0.4, 7.76], [5.65, 2.84, 8.41], [7.21, 0.82, 9.07], [3.31, 3.29, 9.72], [4.85, 1.24, 10.35], [5.67, 3.62, 10.97], [3.39, 4.13, 12.23], [4.59, 1.97, 12.98], [5.98, 4.08, 13.57], [6.85, 1.62, 14.21], [3.67, 3.65, 14.87], [4.5, 1.24, 15.54], [6.06, 3.26, 16.15], [6.84, 0.82, 16.79], [3.72, 2.84, 17.47], [4.5, 0.4, 18.12], [6.06, 2.43, 18.75], [6.84, -0.0, 19.4], [3.71, 2.03, 20.04], [6.84, 4.06, 20.68], [6.06, 1.62, 21.33], [4.5, 3.65, 21.99], [8.4, 1.2, 22.63], [6.87, 3.22, 23.27], [4.84, 7.7, 2.61], [3.31, 5.67, 3.25], [2.53, 8.13, 3.89], [5.65, 6.09, 4.54], [4.87, 8.54, 5.2], [3.31, 6.51, 5.85], [4.86, 4.47, 6.48], [5.65, 6.9, 7.12], [2.53, 4.88, 7.77], [3.31, 7.32, 8.41], [4.88, 5.28, 9.07], [0.97, 7.76, 9.71], [2.49, 5.74, 10.35], [3.35, 8.15, 11.04], [4.86, 6.12, 11.59], [1.22, 8.74, 12.23], [2.31, 6.44, 12.98], [3.62, 8.56, 13.66], [4.54, 6.11, 14.27], [1.32, 8.15, 14.87], [2.18, 5.71, 15.55], [3.72, 7.73, 16.18], [4.5, 5.28, 16.81], [1.38, 7.32, 17.48], [2.16, 4.87, 18.12], [3.72, 6.9, 18.76], [4.5, 4.47, 19.4], [1.37, 6.5, 20.04], [4.5, 8.53, 20.68], [3.72, 6.09, 21.34], [2.15, 8.12, 21.99], [6.05, 5.67, 22.63], [4.53, 7.7, 23.27], [-1.29, 4.06, 12.21]], "top_of_the_easiest_route_A": [[2.34, 2.52, 0.0], [1.03, 0.38, 0.72], [0.16, 2.82, 1.34], [3.35, 0.81, 1.94], [1.33, 0.81, 23.94], [-0.16, 2.82, 24.54], [3.65, 0.38, 25.16], [0.0, 6.99, 0.0], [-1.31, 4.85, 0.72], [-2.18, 7.29, 1.34], [1.01, 5.28, 1.94], [-1.01, 5.28, 23.94], [-2.5, 7.29, 24.54], [1.31, 4.85, 25.16], [7.02, 2.52, 0.0], [5.72, 0.38, 0.72], [4.84, 2.82, 1.34], [8.03, 0.81, 1.94], [6.02, 0.81, 23.94], [4.53, 2.82, 24.54], [8.33, 0.38, 25.16], [4.68, 6.99, 0.0], [3.38, 4.85, 0.72], [2.5, 7.29, 1.34], [5.69, 5.28, 1.94], [3.68, 5.28, 23.94], [2.18, 7.29, 24.54], [5.99, 4.85, 25.16], [2.5, 3.22, 2.61], [0.98, 1.19, 3.25], [0.2, 3.63, 3.89], [3.33, 1.6, 4.54], [2.55, 4.04, 5.19], [0.99, 2.0, 5.84], [2.56, -0.04, 6.48], [3.35, 2.4, 7.11], [0.23, 0.38, 7.79], [1.02, 2.8, 8.41], [2.57, 0.76, 9.03], [-1.32, 3.2, 9.72], [0.21, 1.17, 10.32], [1.06, 3.58, 11.04], [-1.24, 3.96, 12.29], [1.17, 4.3, 13.57], [1.14, 1.77, 13.63], [-1.02, 3.72, 14.88], [-0.28, 1.28, 15.64], [1.32, 3.3, 16.1], [2.11, 0.87, 16.82], [-1.02, 2.91, 17.5], [-0.23, 0.45, 18.12], [1.33, 2.48, 18.76], [2.12, 0.04, 19.38], [-1.0, 2.06, 20.05], [2.13, 4.09, 20.68], [1.36, 1.64, 21.33], [-0.2, 3.67, 21.99], [3.7, 1.21, 22.63], [2.17, 3.24, 23.27], [0.16, 7.69, 2.61], [-1.36, 5.66, 3.25], [-2.14, 8.11, 3.89], [0.98, 6.07, 4.54], [0.21, 8.51, 5.2], [-1.35, 6.47, 5.84], [0.22, 4.44, 6.49], [1.0, 6.86, 7.12], [-2.12, 4.83, 7.76], [-1.33, 7.26, 8.41], [0.23, 5.23, 9.07], [-3.67, 7.67, 9.7], [-2.11, 5.62, 10.37], [-1.27, 8.04, 11.0], [0.21, 6.01, 11.67], [-3.58, 8.48, 12.22], [-2.23, 6.41, 12.87], [-1.25, 8.75, 13.65], [-0.22, 6.29, 14.33], [-3.42, 8.24, 14.87], [-2.52, 5.77, 15.53], [-1.02, 7.83, 16.21], [-0.22, 5.34, 16.81], [-3.35, 7.36, 17.46], [-2.57, 4.92, 18.12], [-1.0, 6.94, 18.76], [-0.21, 4.51, 19.41], [-3.34, 6.54, 20.04], [-0.21, 8.56, 20.68], [-0.99, 6.12, 21.34], [-2.55, 8.14, 21.99], [1.36, 5.69, 22.63], [-0.17, 7.71, 23.27], [7.19, 3.22, 2.61], [5.67, 1.19, 3.25], [4.88, 3.64, 3.89], [8.01, 1.6, 4.54], [7.23, 4.04, 5.2], [5.68, 2.0, 5.84], [7.24, -0.03, 6.48], [8.03, 2.4, 7.12], [4.9, 0.37, 7.77], [5.7, 2.81, 8.4], [7.25, 0.77, 9.07], [3.38, 3.24, 9.68], [4.97, 1.18, 10.33], [5.72, 3.62, 10.99], [7.24, 1.57, 11.68], [3.4, 4.07, 12.25], [4.74, 1.95, 12.87], [5.91, 4.18, 13.61], [6.78, 1.72, 14.3], [3.6, 3.65, 14.85], [4.49, 1.3, 15.54], [6.0, 3.35, 16.17], [6.77, 0.88, 16.82], [3.67, 2.88, 17.46], [4.46, 0.45, 18.14], [6.02, 2.48, 18.77], [6.81, 0.03, 19.41], [3.68, 2.07, 20.05], [6.82, 4.1, 20.69], [6.04, 1.65, 21.34], [4.48, 3.67, 21.99], [8.38, 1.22, 22.63], [6.86, 3.24, 23.27], [4.85, 7.69, 2.61], [3.32, 5.66, 3.25], [2.54, 8.11, 3.89], [5.67, 6.07, 4.54], [4.89, 8.51, 5.19], [3.34, 6.48, 5.84], [4.9, 4.44, 6.48], [5.69, 6.88, 7.12], [2.56, 4.84, 7.75], [3.35, 7.26, 8.41], [4.93, 5.25, 9.06], [1.02, 7.66, 9.72], [2.55, 5.64, 10.36], [3.37, 8.1, 10.99], [4.86, 6.05, 11.64], [1.0, 8.49, 12.27], [2.49, 6.5, 12.88], [3.67, 8.75, 13.62], [4.49, 6.2, 14.33], [1.35, 8.2, 14.89], [2.16, 5.75, 15.52], [3.64, 7.8, 16.2], [4.44, 5.31, 16.8], [1.33, 7.36, 17.46], [2.12, 4.91, 18.1], [3.68, 6.94, 18.76], [4.47, 4.5, 19.4], [1.34, 6.53, 20.04], [4.47, 8.56, 20.69], [3.7, 6.11, 21.34], [2.14, 8.14, 21.98], [6.04, 5.69, 22.63], [4.52, 7.71, 23.27], [2.59, 1.53, 11.52]]}, "run_times": ["search for forms and paths on the learned potential PET-MAD, 14 runs (95 to 160 atoms): 2 to 2,339 s each on 8 vCPUs (AMD EPYC, Intel Xeon).", "search for forms and paths on the learned potential PET-MAD, 2 runs (159 to 161 atoms): 1,988 to 6,288 s each on 16 vCPUs (Intel Xeon).", "force constants on the learned potential PET-MAD, from which DFT's optimiser starts, 12 runs (159 to 160 atoms): 41 to 187 s each on 8 vCPUs (AMD EPYC, Intel Xeon).", "r²SCAN relaxations of forms, paths and saddles in the DFT code, 13 runs (159 to 160 atoms): 15 to 117 s each on one H100.", "r²SCAN single point, with a search for lower electronic states, in the DFT code, 18 runs (159 to 160 atoms): 58 to 85 s each on one H100.", "PBEsol stresses of the perfect crystal, for its lattice, in the DFT code (2 atoms): 13 s on 16 vCPUs (AMD EPYC).", "PBEsol single point, with a search for lower electronic states, in the DFT code, 7 runs (159 to 160 atoms): 26 to 36 s each on one H100.", "RPBE stresses of the perfect crystal, for its lattice, in the DFT code (2 atoms): 13 s on 16 vCPUs (AMD EPYC).", "RPBE single point, with a search for lower electronic states, in the DFT code, 8 runs (159 to 160 atoms): 28 to 37 s each on one H100.", "PBEsol single point, with a search for lower electronic states, in the DFT code (160 atoms): 29 s on one H200.", "r²SCAN relaxations of forms, paths and saddles in the DFT code, 6 runs (95 to 96 atoms): 210 to 723 s each on 8 vCPUs (AMD EPYC 9755, Intel Xeon).", "r²SCAN single point, with a search for lower electronic states, in the DFT code, 6 runs (95 to 96 atoms): 676 to 1,104 s each on 8 vCPUs (AMD EPYC, AMD EPYC 9755, Intel Xeon).", "PBEsol single point, with a search for lower electronic states, in the DFT code, 4 runs (95 to 96 atoms): 238 to 536 s each on 8 vCPUs (AMD EPYC, AMD EPYC 9755).", "RPBE single point, with a search for lower electronic states, in the DFT code, 4 runs (95 to 96 atoms): 251 to 776 s each on 8 vCPUs (AMD EPYC, AMD EPYC 9755)."]}